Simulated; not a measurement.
{"material": "P-3m1 SrMg₂N₂(0001) on P6₃/mmc Sc₂O₂S(0001)", "family": "junctions of semiconductors and insulators", "design": {"substrate": "Sc2O2S", "film": "SrMg2N2", "fit": 1}, "method": "One abrupt interface between two stoichiometric slabs in vacuum, at 0 K, with the film strained to the substrate. Indices are on the axes of each space group's standard setting. Each crystal was relaxed beforehand in r²SCAN+rVV10 in VASP. The learned potential PET-MAD ranked its faces and endings, and with D3 chose the arrangement, and but for magnetic metals and some other magnets set the film's thinning and inner displacements and each slab's far face, which DFT holds as they are. r²SCAN+rVV10 in our DFT code (PAW, 480 eV, dipole correction) relaxed up to 6 Å on each side of the interface, and the same atoms of each slab alone, for up to three pairs of endings. The values are those of the pair with the highest work of separation less the cost of its two cuts, which is the potential's less what the bare slabs gain in DFT. Band edges are those of the unstrained bulk crystals in HSE06, plus any spin–orbit shift from r²SCAN in VASP, lined up by the atoms' potentials in each slab's middle, and followed to the interface along any field there.", "check_against_measurements": {"summary": "The valence offsets were compared with published measurements on 103 pairs, whatever face was measured, and the conduction offsets on 40, many of them derived from measured gaps. They were 0.91 and 0.93 eV off (root mean square). Half of the valence offsets were within 0.38 eV, but 19 missed by over 1 eV, and the worst by 3.9 eV. Sorted afterwards, those with a face that is said to be made neutral by a partly filled plane, or with a warning of a field, did no better than predicting no change, and those with a gap of over 6 eV were about 1.2 eV off. The work and the dipole are unchecked. About a fifth of the library was added after this comparison: most of its magnets, ordered alloys and semimetals, every crystal of over 24 atoms, and those with Pr, Nd or a noble gas.", "properties": {"valence offset": {"bar": "missed, with a mean error in a change of 0.92 eV, against a bar of 0.35 and 1.76 for predicting no change", "least_change_taken_as_resolved": "0.95 eV"}, "conduction offset": {"bar": "missed, with a mean error in a change of 0.70 eV, against a bar of 0.35 and 1.42 for predicting no change", "least_change_taken_as_resolved": "0.95 eV"}}}, "warnings": ["Nothing tests how far the two crystals would react in time, or whether this interface could be grown. Other faces, endings or oxygen contents can give very different values."], "substrate": {"formula": "Sc2O2S", "space_group": "P6_3/mmc", "lattice_lengths_A": [3.527, 3.527, 12.538], "face": "(0001)", "cells_in_the_ending": 1, "outer_planes_before_relaxing": "O, Sc at 0.5 Å, S at 2.3 Å", "on_the_relaxed_bare_face": "each element's outermost atom lies at a depth of 0.0 Å for O, 0.6 Å for Sc and 2.4 Å for S", "hse06_gap_eV": 3.24, "r2scan_rvv10_gap_without_spin_orbit_coupling_eV": 2.39, "spin_orbit_coupling_included": false, "bare_ionisation_energy_eV": 6.01, "bare_electron_affinity_eV": 2.77}, "film": {"formula": "SrMg2N2", "space_group": "P-3m1", "lattice_lengths_A": [3.603, 3.603, 6.334], "face": "(0001)", "cells_in_the_ending": 1, "outer_planes_before_relaxing": "Mg, N at 0.6 Å, Sr at 2.3 Å", "on_the_relaxed_bare_face": "each element's outermost atom lies at a depth of 0.0 Å for Mg, 0.6 Å for N and 2.4 Å for Sr", "note": "The lattice lengths are the unstrained crystal's, and the bare levels the strained film's.", "hse06_gap_eV": 2.95, "r2scan_rvv10_gap_without_spin_orbit_coupling_eV": 2.42, "spin_orbit_coupling_included": true, "bare_ionisation_energy_eV": 3.76, "bare_electron_affinity_eV": 0.81}, "fit": "1 cell of SrMg₂N₂(0001) on 1 of Sc₂O₂S(0001), with [2-1-10] along [11-20], in 10.8 Å² and 30 atoms; the film is strained by −2.1% and −2.1% in the plane and +1.3% along its normal", "values": {"valence_offset_eV": 1.29, "conduction_offset_eV": 0.99, "work_of_separation_J_per_m2": 1.78, "shortest_distance_across_A": 1.98, "interface_dipole_eV": -0.97, "alignment": "staggered (type II), with the lower conduction edge in Sc₂O₂S and the higher valence edge in SrMg₂N₂"}, "standard_errors": {}, "definitions": {"valence_offset_eV": "The film's valence edge less the substrate's.", "conduction_offset_eV": "The film's conduction edge less the substrate's.", "work_of_separation_J_per_m2": "The energy to part the interface into two relaxed slabs, with the film still strained.", "shortest_distance_across_A": "The shortest distance between an atom of the substrate and one of the film.", "interface_dipole_eV": "How far joining raises the film's levels against the substrate's, from where a common vacuum level puts them."}, "search": ["the learned potential PET-MAD, with D3's dispersion, relaxed 32 placings, and has a work of separation of 2.06 J/m² for this one", "Sc₂O₂S ends, before relaxing and in one cell of its face, in O, Sc at 0.5 Å, S at 2.3 Å", "SrMg₂N₂ ends, before relaxing and in one cell of its face, in Mg, N at 0.6 Å, Sr at 2.3 Å"], "other_endings": [], "bonding": "shortest distance across 1.98 Å (Mg–O, the film's atom first); contacts within 1.17 times their covalent radii and 0.7 Å of both atoms' shortest: Mg–O 9.3 per nm² at 1.98 Å", "structure": {"cell_A": [[3.527, 0.0, 0.0], [-1.764, 3.055, 0.0], [0.0, 0.0, 50.4]], "symbols": "O Sc S Sc O O Sc S Sc O O Sc S Sc O Mg N Sr N Mg Mg N Sr N Mg Mg N Sr N Mg", "substrate_atoms": 15, "positions_from_the_learned_potential_A": [[-0.0, 2.04, 6.83], [1.76, 1.02, 7.41], [1.76, 3.05, 9.19], [1.76, 1.02, 10.98], [-0.0, 2.04, 11.49], [1.76, 1.02, 13.12], [-0.0, 2.04, 13.65], [0.0, 0.0, 15.44], [-0.0, 2.04, 17.23], [1.76, 1.02, 17.76], [-0.0, 2.04, 19.4], [1.76, 1.02, 19.88], [3.53, 0.0, 21.71], [1.76, 1.02, 23.45], [-0.0, 2.04, 24.0], [1.76, 1.02, 43.57], [-0.0, 2.04, 42.97], [0.01, 0.01, 41.19], [1.76, 1.02, 39.37], [-0.0, 2.04, 38.83], [1.76, 1.02, 37.14], [-0.0, 2.04, 36.57], [3.52, 0.01, 34.77], [1.76, 1.02, 32.97], [-0.0, 2.04, 32.41], [1.76, 1.02, 30.71], [-0.0, 2.04, 30.18], [3.53, 0.0, 28.34], [1.76, 1.02, 26.6], [0.0, 2.04, 25.99]], "relaxed_positions_A": [[-0.0, 2.04, 6.83], [1.76, 1.02, 7.41], [1.76, 3.05, 9.19], [1.76, 1.02, 10.98], [-0.0, 2.04, 11.49], [1.76, 1.02, 13.12], [0.0, 2.04, 13.65], [0.0, 0.0, 15.44], [0.0, 2.04, 17.23], [1.76, 1.02, 17.76], [-0.0, 2.04, 19.38], [1.76, 1.02, 19.9], [3.53, 0.0, 21.69], [1.76, 1.02, 23.49], [-0.0, 2.04, 23.98], [1.76, 1.02, 43.51], [-0.0, 2.04, 42.91], [0.01, 0.01, 41.13], [1.76, 1.02, 39.32], [-0.0, 2.04, 38.77], [1.76, 1.02, 37.08], [-0.0, 2.04, 36.51], [3.53, 0.0, 34.71], [1.76, 1.02, 32.91], [-0.0, 2.04, 32.35], [1.76, 1.02, 30.66], [-0.0, 2.04, 30.09], [3.53, 0.0, 28.3], [1.76, 1.02, 26.51], [-0.0, 2.04, 25.96]], "largest_force_eV_per_A": 0.012}, "run_times": ["structure search with the learned potential PET-MAD and D3 (30 atoms): 77 s on 16 vCPUs (AMD EPYC).", "r²SCAN+rVV10 potentials and edges of a bulk crystal in our DFT code, 2 runs (5 to 10 atoms): 6 to 7 s each on 16 vCPUs (AMD EPYC, Intel Xeon).", "HSE06 band edges of a bulk crystal in our DFT code, 2 runs (5 to 10 atoms): 9 to 10 s each on 16 vCPUs (AMD EPYC, Intel Xeon).", "r²SCAN+rVV10 relaxation of a slab in our DFT code, 3 runs (15 to 30 atoms): 15 to 228 s each on 16 vCPUs (AMD EPYC, Intel Xeon).", "r²SCAN+rVV10 single point of a slab in our DFT code, 3 runs (15 to 30 atoms): 12 to 69 s each on 16 vCPUs (AMD EPYC, Intel Xeon)."]}